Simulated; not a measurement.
{"property": "how strain changes a point defect's energies", "host": "wurtzite AlN", "formula": "AlN", "defect": "an interstitial H", "symbol": "H_i", "method": "Plane-wave PAW DFT, in a supercell of 160 sites with one k-point away from Γ, Gaussian smearing of 0.01 eV and no symmetry, at 0 K and without vibrations, dispersion or spin–orbit coupling. Each charge starts from its own lowest site, structure and spin, which a search of many sites, rebonded shapes and random moves had found in r²SCAN and HSE06, without strain and with an older build. HSE06 relaxed the atoms to 0.005 eV/Å without strain, and to 0.01 at each strain of the series. DD-r²SCAN and r²SCAN each moved the atoms again, without strain. Each method has its own lattice and elastic constants, and its cutoff's middle is 510 eV in HSE06, 570 eV in DD-r²SCAN and 570 eV in r²SCAN. DD-r²SCAN is a dielectric-dependent global hybrid on r²SCAN, whose 23.6% of exact exchange is the inverse of r²SCAN's optical permittivity. G₀W₀ gives only the slope of the host's gap, on r²SCAN's orbitals and lattice and among 6×6×2 k-points, and warned that its gap or screening isn't converged. Each relaxed cell was searched for lower electronic states. A strained one starts from the unstrained structure and magnetic order, so another form may come lower under strain. Dipoles come from the stress less the perfect supercell's, averaged over the defect's own symmetry. Charged formation energies have Kumagai and Oba's correction, with r²SCAN's static permittivity and its slope in the strain. Their dipoles take the band edge's own slope, in place of the program's estimated offset.", "known_error": "Against measurements, and as a share of their mean size, HSE06 missed the volumes of 12 dopants in Si, Ge, GaAs and diamond by 20% on average, the pressure shifts of 16 levels in Si, Ge, GaAs and InP by 19%, and the traceless dipoles of 6 defects in Si and diamond by 26%, with every clear sign right. Most of those levels' shifts are largely the band's own. No other host was checked, and so no oxide or nitride.", "definitions": "Strain and stress are positive in tension. The conventional cell's a lies along x and its b in the plane of x and y, and tensors are listed as xx, yy, zz, yz, xz and xy. The elastic dipole is minus the formation energy's slope in the strain, with the atoms' chemical potentials fixed. The relaxation volume is that energy's slope in the pressure, where 1 Å³ is 6.24 meV/GPa. It's the crystal's change of volume at a fixed number of sites. An atom's listed neighbours are only its nearest, and may leave out bonds that are over about a tenth longer. A charged defect's values depend on where its electrons go, and have the Fermi level tied to the valence band's top unless they name the conduction band. Where a strain splits either edge, dipoles and slopes take its mean, while the series takes the highest valence state and the lowest conduction one. Under biaxial strain the crystal is a film on the named plane with a free face, and under uniaxial stress a bar along the named direction with free sides, both by linear elasticity. The values hold only for the printed form and its copies under the host's symmetry. Any form on an unlike site or along an unlike bond (basal instead of along c, or the reverse) wasn't strained, though it can lie close in energy and have slopes of the other sign.", "notes": [], "host_crystal": {"space_group": "P6_3mc", "a_b_c_Å": {"HSE06": [3.105, 3.105, 4.968], "DD-r²SCAN": [3.094, 3.094, 4.951], "r²SCAN": [3.107, 3.107, 4.979]}, "volume_per_atom_Å3": {"HSE06": 10.37, "DD-r²SCAN": 10.26, "r²SCAN": 10.41}, "bulk_modulus_GPa": {"HSE06": 212, "DD-r²SCAN": 220, "r²SCAN": 210}, "elastic_constants_in_HSE06_GPa": {"C11": 406, "C12": 140, "C13": 110, "C33": 381, "C44": 123, "C66": 133}, "band_gap_eV": {"HSE06": 5.62, "DD-r²SCAN": 6.79, "r²SCAN": 4.91}, "gap_under_pressure_meV_per_GPa": {"HSE06": 43.7, "DD-r²SCAN": 43.8, "r²SCAN": 42.1, "G₀W₀": 47.5}, "dipole_to_add_per_unit_charge_for_the_conduction_band_in_HSE06_eV": [12.2, 12.2, 4.4, 0.0, 0.0, 0.0]}, "states": [{"charge": 1, "net_spin_μB": 0, "structure_in_HSE06": {"point_group_within_0.1_Å": "3m", "in_words": "One H lies between the sites, with 1 N at 1.01 Å. The host's other largest moves are Al by 0.85 Å.", "nearest_atoms_Å": ["H 0.00 0.00 0.00", "N 0.01 -0.01 1.01", "Al 0.01 -0.02 -1.97"]}, "Bader_charges_and_volumes_in_HSE06": "H +0.24 e and 2.9 Å³; the perfect host's Al +2.48 e and 3.7 Å³; the perfect host's N -2.48 e and 17.0 Å³", "elastic_dipole_eV": {"HSE06": [3.4, 3.4, 13.4, 0.0, 0.0, 0.0], "DD-r²SCAN": [3.4, 3.4, 13.6, 0.0, 0.0, 0.0], "r²SCAN": [3.5, 3.5, 13.5, 0.0, 0.0, 0.0]}, "relaxation_volume_Å3": {"HSE06": 5.4, "DD-r²SCAN": 5.2, "r²SCAN": 5.5}, "relaxation_volume_with_the_Fermi_level_at_the_conduction_band_Å3": {"HSE06": 12.4, "DD-r²SCAN": 12.3, "r²SCAN": 12.3}, "slopes_of_the_formation_energy": {"meV_per_%_of_biaxial_strain": {"(0 0 1)": {"HSE06": 10, "DD-r²SCAN": 9, "r²SCAN": 6}}, "meV_per_%_of_strain_under_uniaxial_stress": {"[1 0 0]": {"HSE06": 4, "DD-r²SCAN": 3, "r²SCAN": 2}}}}, {"charge": -1, "net_spin_μB": 0, "structure_in_HSE06": {"point_group_within_0.1_Å": "3m", "in_words": "One H lies between the sites, with 3 Al at 1.75 Å.", "nearest_atoms_Å": ["H 0.00 0.00 0.00", "Al -1.43 -0.82 -0.58", "Al 0.00 1.65 -0.58", "Al 1.43 -0.83 -0.58"]}, "Bader_charges_and_volumes_in_HSE06": "H -0.86 e and 5.5 Å³", "elastic_dipole_eV": {"HSE06": [6.9, 6.9, 2.5, 0.0, 0.0, 0.0], "DD-r²SCAN": [7.0, 7.0, 2.8, 0.0, 0.0, 0.0], "r²SCAN": [6.7, 6.7, 2.5, 0.0, 0.0, 0.0]}, "relaxation_volume_Å3": {"HSE06": 4.0, "DD-r²SCAN": 4.0, "r²SCAN": 3.9}, "relaxation_volume_with_the_Fermi_level_at_the_conduction_band_Å3": {"HSE06": -3.0, "DD-r²SCAN": -3.1, "r²SCAN": -2.8}, "slopes_of_the_formation_energy": {"meV_per_%_of_biaxial_strain": {"(0 0 1)": {"HSE06": -124, "DD-r²SCAN": -125, "r²SCAN": -120}}, "meV_per_%_of_strain_under_uniaxial_stress": {"[1 0 0]": {"HSE06": -44, "DD-r²SCAN": -44, "r²SCAN": -43}}}}], "levels": [{"transition": "(+1/-1)", "above_the_valence_band_eV": {"HSE06": 3.23, "DD-r²SCAN": 3.72, "r²SCAN": 2.62}, "growth_of_its_distance_from_the_valence_band_meV_per_GPa": {"HSE06": -4, "DD-r²SCAN": -4, "r²SCAN": -5}, "growth_of_its_distance_from_the_conduction_band_meV_per_GPa": {"HSE06": 48, "DD-r²SCAN": 48, "r²SCAN": 47}}], "agreement_of_the_methods": "Each of the defect's volumes and slopes has 3 methods. Of the 9 that aren't close to zero, they agree on every sign, and their range is a median 4% of the largest size. They agree on the order of the charges' volumes.", "series_in_HSE06": {"hydrostatic_pressure": {"volume_change_%": [-1.5, 0.0, 1.5], "pressure_GPa": [3.27, 0.0, -3.08], "band_gap_eV": [5.761, 5.623, 5.485], "charge_+1": {"change_in_formation_energy_meV": [108, 0, -106], "the_same_at_the_conduction_band_meV": [246, 0, -244], "mean_distance_from_H_to_its_1_nearest_N_Å": [1.004, 1.006, 1.008]}, "charge_-1": {"change_in_formation_energy_meV": [78, 0, -78], "mean_distance_from_H_to_its_3_nearest_Al_Å": [1.745, 1.751, 1.757]}, "(+1/-1)_above_the_valence_band_eV": [3.213, 3.228, 3.242]}, "biaxial_strain_on_(0 0 1)": {"strain_%": [-2.0, -1.0, 0.0, 1.0, 2.0], "stress_GPa": [-10.51, -5.05, 0.0, 4.65, 8.92], "volume_change_per_unit_strain": 1.42, "band_gap_eV": [6.014, 5.84, 5.623, 5.405, 5.189], "rise_of_the_valence_top_beyond_its_mean_slope_meV": [28, -2, 0, -4, -15], "charge_+1": {"change_in_formation_energy_meV": [14, -11, 0, 7, 10], "the_same_at_the_conduction_band_meV": [405, 207, 0, -211, -424], "mean_distance_from_H_to_its_1_nearest_N_Å": [1.005, 1.006, 1.006, 1.006, 1.007]}, "charge_-1": {"change_in_formation_energy_meV": [210, 124, 0, -123, -244], "mean_distance_from_H_to_its_3_nearest_Al_Å": [1.726, 1.738, 1.751, 1.763, 1.776]}, "(+1/-1)_above_the_valence_band_eV": [3.326, 3.295, 3.228, 3.163, 3.101]}, "uniaxial_stress_along_[1 0 0]": {"strain_%": [-1.0, 0.0, 1.0], "stress_GPa": [-3.53, 0.0, 3.35], "volume_change_per_unit_strain": 0.51, "band_gap_eV": [5.698, 5.623, 5.544], "charge_+1": {"change_in_formation_energy_meV": [-4, 0, 2], "the_same_at_the_conduction_band_meV": [71, 0, -76], "mean_distance_from_H_to_its_1_nearest_N_Å": [1.006, 1.006, 1.006]}, "charge_-1": {"change_in_formation_energy_meV": [45, 0, -44], "mean_distance_from_H_to_its_3_nearest_Al_Å": [1.747, 1.751, 1.755]}, "(+1/-1)_above_the_valence_band_eV": [3.253, 3.228, 3.205]}}, "run_times": ["HSE06 relaxation and search for lower states of the perfect supercell, in the DFT code (160 atoms): 27 s on one H200.", "HSE06 relaxation and search for lower states, in the DFT code (161 atoms): 29 s on one H100.", "HSE06 relaxations and searches for lower states under strain of the perfect supercell, in the DFT code, 3 runs (160 atoms): 37 to 61 s each on one H200.", "HSE06 relaxations and searches for lower states under strain, in the DFT code, 2 runs (161 atoms): 133 to 137 s each on one H200.", "HSE06 relaxation and search for lower states, in the DFT code (161 atoms): 26 s on one H200.", "DD-r²SCAN relaxation and search for lower states of the perfect supercell, in the DFT code (160 atoms): 27 s on one H200.", "DD-r²SCAN relaxation and search for lower states, in the DFT code (161 atoms): 36 s on one H200.", "DD-r²SCAN relaxation and search for lower states, in the DFT code (161 atoms): 34 s on one H100.", "r²SCAN relaxation and search for lower states of the perfect supercell, in the DFT code (160 atoms): 79 s on 8 vCPUs (AMD EPYC).", "r²SCAN relaxation and search for lower states, in the DFT code, 2 runs (161 atoms): 63 to 71 s each on 8 vCPUs (AMD EPYC)."]}